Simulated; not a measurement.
{"title": "Native point defects in ZrSi", "crystal": {"formula": "ZrSi", "structure": "CrB type", "space group": "Cmcm (63)", "r²SCAN conventional cell's edges in Å, and its angles": [3.769, 9.945, 3.76, 90.0, 90.0, 90.0]}, "method": "Plane-wave PAW DFT in our DFT code, in a periodic cell of 96 sites, at the perfect crystal's lattice at 0 K, with no spin–orbit coupling or zero-point energy. The learned potential PET-MAD proposed the starting structures, and gives none of the values. Structures and vibrations are r²SCAN's, without spin, with 0.25 eV of Gaussian smearing and k-points about 0.25 Å⁻¹ apart. Energies are single points on an interpolated mesh that is three times as fine, extrapolated from 0.15 eV of smearing to none, each with a search for lower electronic and magnetic states at 0.42 Å⁻¹. PBEsol and RPBE take those structures, scaled to their own volumes of the crystal. The smooth cutoff's middle is 360 eV in r²SCAN and 360 eV in the others. Each energy is corrected to zero pressure, by r²SCAN's stress and bulk modulus. The vibrations of 1 higher form were run separately, in 8 minutes on an H100, and aren't among its listed runs.", "lab_check": "This method missed its lab check. The main method differed from the measured values of 12 energies of vacancies' formation and migration by 12% on average; 5 elements' activation energies of self-diffusion by 3% on average; 5 elements' diffusion coefficients at high temperatures by a factor of 6.9 on average (all too low); 7 tracers' activation energies in compounds by 27% on average (5 too high); and 4 tracers' diffusion coefficients in compounds by a factor of 110 on average (all too low). Those are in Al, Co, Cu, Mo, MoSi2, Ni2Si, Ni3Al, NiAl, TiAl and W, and we found no firm value for Ru, Rh or Ir. Only the compounds' tracers were outside our limits. Compounds were taken as exactly stoichiometric, though a slight excess of one element can move their energies by more than these misses.", "our_tests": "In r²SCAN, in five or six crystals of high symmetry, cells of over twice the size moved 24 single defects' formation energies by 2% on average (0.13 eV at most), and 10 vacancies' barriers by 2% (0.08 eV). One of those cells' 9 searches for an interstitial missed its lowest form, by 0.2 eV. Denser k-points moved such energies by under 1% on average, and prefactors by up to threefold. A second search, on another potential, repeated 20 of 20 defects' barriers, and VASP's single points differed on 13 by under 1% on average (0.04 eV at most). A search can still miss a lower form or route. ", "about": "Defects are dilute and in equilibrium, which a real film may be far from at 400 °C or less. All methods take their entropies from r²SCAN's classical harmonic vibrations, with any under 1.0 THz raised to that, and with an even thermal expansion to first order. Electrons' and spins' entropies are left out. A compound's formation energies are effective ones: the slope of the Arrhenius plot of a defect's number at 300 °C, at a fixed composition, which is about zero for the defect that holds an excess. An excess of either element is held in solution, though a real crystal may shed it as another phase. Lengths are in Å, volumes in Å³, charges in e and moments in μB. Bader charges are rough, and are left out where the program found their basins unstable.", "search": "Each unlike site's vacancy or antisite was shaken, and an extra atom was tried in the holes and as dumbbells. DFT relaxed the lowest few of each. A compound's vacancy may fall lower by taking in an atom of the other element, which isn't sought here.", "supercell": [[-7.5379, 9.9448, 0.0], [7.5379, 9.9448, 0.0], [7.5379, 0.0, -11.2805]], "perfect crystal, in r²SCAN": {"Si": {"mean Bader charge": -1.33, "mean Bader volume": 20.18}, "Zr": {"mean Bader charge": 1.33, "mean Bader volume": 15.1}}, "sets of far-apart defects that keep the composition, eV": {"the vacancies of one formula unit": {"r²SCAN": 4.55, "PBEsol": 4.88, "RPBE": 4.2}, "one antisite of each kind": {"r²SCAN": 8.48, "PBEsol": 8.11, "RPBE": 7.77}, "Zr's vacancy and interstitial": {"r²SCAN": 11.46, "PBEsol": 11.36, "RPBE": 10.82}, "Si's vacancy and interstitial": {"r²SCAN": 6.95, "PBEsol": 6.87, "RPBE": 6.45}}, "defects": [{"defect": "Si vacancy", "stoichiometric": {"effective formation energy, eV": {"r²SCAN": 2.27, "PBEsol": 2.44, "RPBE": 2.1}, "log10 of its share of the sites at 400 °C": {"r²SCAN": -16.5, "PBEsol": -17.7, "RPBE": -15.2}}, "0.2 at.% more Si": {"effective formation energy, eV": {"r²SCAN": 3.92, "PBEsol": 3.92, "RPBE": 3.54}, "log10 of its share of the sites at 400 °C": {"r²SCAN": -26.5, "PBEsol": -26.5, "RPBE": -23.6}}, "0.2 at.% more Zr": {"effective formation energy, eV": {"r²SCAN": 0.0, "PBEsol": 0.0, "RPBE": 0.0}, "log10 of its share of the sites at 400 °C": {"r²SCAN": -2.4, "PBEsol": -2.4, "RPBE": -2.4}}, "r²SCAN relaxation volume": -2.4, "in r²SCAN": {"parts": [{"part": "Si vacancy", "neighbours": {"Si": "2 at 2.30", "Zr": "4 at 2.76, 1 at 2.77, 2 at 2.93"}, "neighbours in the perfect cell": {"Si": "2 at 2.44", "Zr": "5 at 2.75, 2 at 2.91"}, "neighbours' mean Bader charges": {"Si": -1.5, "Zr": 1.25}}]}, "structure": {"elements, in order": "Si47Zr48", "positions": [[-1.8845, 9.2747, -1.0277], [5.6534, 10.71, -10.3579], [5.6534, 9.1748, -8.4596], [7.5393, 15.6843, -10.3441], [7.5372, 14.1416, -8.4591], [7.5356, 5.7412, -10.3414], [7.5372, 4.1968, -8.4616], [1.8731, 10.7237, -6.575], [1.8846, 9.1755, -4.7045], [1.8341, 10.7148, -2.8201], [1.8847, 9.1755, -0.9357], [9.4111, 10.7237, -10.3457], [9.4224, 9.1751, -8.4604], [3.7712, 15.6859, -6.5794], [3.7702, 14.1459, -4.6976], [3.7783, 15.69, -2.8202], [3.7702, 14.1459, -0.9427], [3.7712, 5.7412, -10.3414], [3.7696, 4.1969, -8.4617], [1.8958, 10.7237, -10.3457], [1.8844, 9.1751, -8.4604], [3.7675, 5.7395, -6.5767], [3.7735, 4.1991, -4.7004], [3.7669, 5.7378, -2.8201], [3.7735, 4.1991, -0.9398], [3.7675, 15.6843, -10.344], [3.7695, 14.1416, -8.4591], [5.6534, 10.7166, -6.5724], [5.6534, 9.1685, -4.6982], [5.6535, 10.7116, -2.8201], [5.6534, 9.1685, -0.9421], [13.1913, 10.7166, -10.3483], [5.6534, 19.1196, -8.4611], [7.5356, 15.6859, -6.5794], [-0.0012, 4.2011, -4.6977], [-0.0095, 5.7453, -2.8202], [-0.0013, 4.2011, -0.9427], [7.5393, 5.7395, -6.5767], [-0.0047, 14.1439, -4.7004], [0.0019, 15.6826, -2.8201], [-0.0047, 14.1439, -0.9398], [9.4337, 10.7237, -6.5751], [9.4222, 9.1755, -4.7046], [1.9349, 0.77, -2.8201], [-5.6536, 9.1755, -0.9357], [-1.8845, 10.71, -6.5628], [-1.8845, 9.2747, -4.6125], [-1.8846, 13.4926, -2.82], [-1.8846, 6.4331, -0.9364], [5.6534, 13.4621, -10.3406], [5.6534, 6.4201, -8.4588], [7.5388, 18.444, -10.3393], [7.5362, 11.3823, -8.4539], [7.5264, 8.4995, -10.3479], [-0.0018, 11.3823, -8.4668], [1.8823, 13.4662, -6.5789], [1.8802, 6.4211, -4.6971], [1.8754, 13.4703, -2.8201], [1.8802, 6.4211, -0.9432], [9.4203, 13.4662, -10.3419], [9.4223, 6.4147, -8.4604], [3.7804, 18.4442, -6.5729], [3.7615, 11.3839, -4.6932], [-3.7818, 8.4866, -2.8202], [3.7615, 11.384, -0.9471], [3.7804, 8.4994, -10.3479], [11.3086, 11.3823, -8.4669], [9.4243, 3.5214, -10.3418], [1.8844, 6.4147, -8.4604], [3.768, 8.4992, -6.5815], [3.7663, 1.4421, -4.7151], [3.7615, 8.4976, -2.8201], [-3.7717, 11.3869, -0.9252], [11.306, 8.4992, -10.3393], [3.7706, 11.3823, -8.4539], [5.6534, 13.4642, -6.5784], [5.6534, 6.4155, -4.6955], [5.6534, 13.4615, -2.8202], [-1.8845, 16.3602, -0.9448], [5.6534, 3.5194, -10.3424], [5.6534, 16.3649, -8.462], [-0.0114, 8.4994, -6.5729], [7.5454, 11.384, -4.6932], [0.0129, 8.4866, -2.8201], [0.0075, 1.4391, -0.9471], [7.5388, 8.4992, -6.5815], [0.0026, 11.3869, -4.7148], [7.5455, 8.4976, -2.8201], [0.0026, 11.387, -0.9253], [1.8865, 3.5214, -6.579], [1.8887, 16.3659, -4.6971], [1.8934, 3.5255, -2.8201], [1.8887, 16.3659, -0.9432], [5.6533, 3.5173, -6.58], [5.6534, 16.3778, -4.7039]]}}, {"defect": "Zr vacancy", "stoichiometric": {"effective formation energy, eV": {"r²SCAN": 2.27, "PBEsol": 2.44, "RPBE": 2.1}, "log10 of its share of the sites at 400 °C": {"r²SCAN": -16.5, "PBEsol": -17.7, "RPBE": -15.2}}, "0.2 at.% more Si": {"effective formation energy, eV": {"r²SCAN": 0.63, "PBEsol": 0.96, "RPBE": 0.66}, "log10 of its share of the sites at 400 °C": {"r²SCAN": -6.6, "PBEsol": -9.0, "RPBE": -6.8}}, "0.2 at.% more Zr": {"effective formation energy, eV": {"r²SCAN": 4.55, "PBEsol": 4.88, "RPBE": 4.2}, "log10 of its share of the sites at 400 °C": {"r²SCAN": -30.6, "PBEsol": -33.1, "RPBE": -28.0}}, "r²SCAN relaxation volume": -2.2, "in r²SCAN": {"parts": [{"part": "Zr vacancy", "neighbours": {"Si": "4 at 2.65, 1 at 2.72, 2 at 2.90", "Zr": "4 at 3.39"}, "neighbours in the perfect cell": {"Si": "5 at 2.75, 2 at 2.91", "Zr": "4 at 3.38"}, "neighbours' mean Bader charges": {"Si": -1.1, "Zr": 1.35}}]}, "structure": {"elements, in order": "Si48Zr47", "positions": [[-1.8845, 10.7537, -2.8201], [-1.8845, 9.1777, -0.9534], [5.6534, 10.7294, -10.3416], [5.6534, 9.1738, -8.4632], [7.5507, 15.6651, -10.3636], [7.5452, 14.1432, -8.4613], [7.5372, 5.7474, -10.3335], [7.5451, 4.1983, -8.4594], [1.8833, 10.7206, -6.5772], [1.8829, 9.1807, -4.6974], [1.8787, 10.7359, -2.8201], [1.8828, 9.1807, -0.9428], [9.4212, 10.7205, -10.3435], [9.4223, 9.1736, -8.4604], [3.7695, 15.6923, -6.5871], [3.7688, 14.1482, -4.7038], [3.7724, 15.6856, -2.8202], [3.7688, 14.1482, -0.9365], [3.7695, 5.7475, -10.3336], [3.7617, 4.1984, -8.4595], [1.8856, 10.7206, -10.3434], [1.8845, 9.1737, -8.4603], [3.7562, 5.7202, -6.557], [3.8484, 4.1757, -4.6426], [3.7813, 5.7382, -2.8201], [3.8485, 4.1756, -0.9977], [3.7562, 15.6649, -10.3637], [3.7617, 14.1432, -8.4612], [5.6534, 10.7149, -6.5803], [5.6534, 9.1738, -4.6973], [5.6535, 10.7193, -2.8201], [5.6534, 9.1739, -0.9428], [13.1913, 10.7149, -10.3404], [5.6533, 19.1186, -8.4575], [7.5373, 15.6923, -6.5871], [0.0002, 4.2035, -4.7039], [-0.0036, 5.7407, -2.8201], [0.0001, 4.2034, -0.9364], [7.5506, 5.72, -6.5569], [-0.0797, 14.1202, -4.6424], [-0.0123, 15.6828, -2.8201], [-0.0795, 14.1205, -0.9976], [9.4235, 10.7205, -6.5772], [9.4239, 9.1807, -4.6974], [1.8901, 0.7912, -2.8201], [-5.6519, 9.1807, -0.9427], [-1.8846, 10.7293, -6.5791], [-1.8845, 9.1777, -4.6868], [-1.8845, 6.4159, -0.9348], [5.6534, 13.4778, -10.3394], [5.6534, 6.4095, -8.44], [7.5346, 18.4347, -10.3417], [7.5402, 11.3896, -8.455], [7.5331, 8.505, -10.3442], [0.0023, 11.3895, -8.4657], [1.8835, 13.4823, -6.5761], [1.8749, 6.42, -4.6937], [1.9027, 13.478, -2.8201], [1.8749, 6.4199, -0.9465], [9.4213, 13.4823, -10.3446], [9.4223, 6.418, -8.4603], [3.7736, 18.4498, -6.5765], [3.7712, 11.3923, -4.6989], [-3.762, 8.4974, -2.8201], [3.7711, 11.3923, -0.9413], [3.7736, 8.505, -10.3441], [11.3044, 11.3896, -8.4658], [9.4233, 3.5375, -10.3445], [1.8845, 6.418, -8.4603], [3.7723, 8.4898, -6.5789], [3.7627, 1.438, -4.7108], [3.7594, 8.5025, -2.8201], [-3.7753, 11.3827, -0.9293], [11.3101, 8.4898, -10.3417], [3.7666, 11.3896, -8.4549], [5.6534, 13.4745, -6.5839], [5.6535, 6.4171, -4.6976], [5.6535, 13.4724, -2.8201], [-1.8844, 16.3619, -0.9426], [5.6534, 3.5297, -10.3368], [5.6534, 16.3543, -8.4806], [-0.0047, 8.505, -6.5765], [7.5357, 11.3923, -4.699], [-0.0071, 8.4973, -2.8201], [-0.0022, 1.4476, -0.9412], [7.5346, 8.4898, -6.579], [0.0062, 11.3826, -4.7109], [7.5475, 8.5024, -2.8201], [0.0062, 11.3828, -0.9295], [1.8854, 3.5375, -6.5763], [1.8939, 16.3647, -4.6937], [1.8661, 3.5333, -2.8201], [1.8939, 16.3648, -0.9465], [5.6533, 3.533, -6.5812], [5.6534, 16.3607, -4.7054]]}}, {"defect": "Si on Zr's site", "stoichiometric": {"effective formation energy, eV": {"r²SCAN": 3.29, "PBEsol": 2.97, "RPBE": 2.88}, "log10 of its share of the sites at 400 °C": {"r²SCAN": -22.6, "PBEsol": -20.2, "RPBE": -19.5}}, "0.2 at.% more Si": {"effective formation energy, eV": {"r²SCAN": 0.0, "PBEsol": 0.0, "RPBE": 0.0}, "log10 of its share of the sites at 400 °C": {"r²SCAN": -2.7, "PBEsol": -2.7, "RPBE": -2.7}}, "0.2 at.% more Zr": {"effective formation energy, eV": {"r²SCAN": 7.83, "PBEsol": 7.84, "RPBE": 7.08}, "log10 of its share of the sites at 400 °C": {"r²SCAN": -50.8, "PBEsol": -50.9, "RPBE": -45.1}}, "r²SCAN relaxation volume": 1.0, "in r²SCAN": {"parts": [{"part": "Si on Zr's site", "neighbours": {"Si": "1 at 2.30, 4 at 2.90", "Zr": "4 at 2.96"}, "Bader charge": -0.29, "Bader volume": 18.9}], "other atoms far off any site, with that distance": [["Si", 0.68]]}, "structure": {"elements, in order": "Si49Zr47", "positions": [[-1.8844, 10.501, -2.82], [-1.8843, 9.1188, -0.9042], [5.6536, 10.7236, -10.3335], [5.6535, 9.1756, -8.4542], [7.5507, 15.6791, -10.3531], [7.5478, 14.1469, -8.4572], [7.5398, 5.7453, -10.335], [7.5478, 4.2021, -8.4636], [1.869, 10.7248, -6.5698], [1.8747, 9.1805, -4.6999], [1.8759, 10.724, -2.82], [1.8747, 9.1804, -0.9403], [9.407, 10.7248, -10.3507], [9.4224, 9.1868, -8.4602], [3.767, 15.6902, -6.5858], [3.7634, 14.1427, -4.7042], [3.7723, 15.6723, -2.8202], [3.7633, 14.1426, -0.9361], [3.767, 5.7454, -10.335], [3.7591, 4.2022, -8.4636], [1.9001, 10.7248, -10.3507], [1.8845, 9.1868, -8.4603], [3.756, 5.7345, -6.5677], [3.8534, 4.2019, -4.6509], [3.7755, 5.7557, -2.8204], [3.854, 4.2016, -0.9897], [3.756, 15.679, -10.3532], [3.7591, 14.1469, -8.4572], [5.6535, 10.7198, -6.5778], [5.6535, 9.1758, -4.696], [5.6535, 10.7195, -2.8201], [5.6535, 9.1757, -0.9442], [13.1914, 10.7198, -10.3428], [5.6534, 19.1205, -8.4663], [7.5397, 15.6902, -6.5858], [0.0056, 4.1979, -4.7042], [-0.0035, 5.7276, -2.8202], [0.0057, 4.1978, -0.9361], [7.5509, 5.7343, -6.5676], [-0.085, 14.1465, -4.6507], [-0.0065, 15.7004, -2.8203], [-0.0852, 14.1463, -0.9897], [9.438, 10.7248, -6.5698], [9.4323, 9.1806, -4.6998], [1.8934, 0.7795, -2.82], [-5.6436, 9.1806, -0.9403], [-1.8843, 10.7239, -6.5869], [-1.8843, 9.1189, -4.7359], [-1.8836, 12.7987, -2.8182], [-1.8845, 6.3963, -0.9345], [5.6534, 13.486, -10.3163], [5.6534, 6.4168, -8.4473], [7.542, 18.4445, -10.3448], [7.5421, 11.3954, -8.4577], [7.5442, 8.4977, -10.332], [0.0041, 11.3954, -8.463], [1.8684, 13.4829, -6.5682], [1.871, 6.4243, -4.698], [1.8985, 13.4845, -2.8202], [1.8712, 6.4243, -0.9423], [9.4062, 13.4828, -10.3526], [9.4224, 6.4243, -8.4603], [3.7629, 18.4427, -6.5884], [3.7647, 11.3931, -4.699], [-3.7723, 8.4644, -2.8201], [3.7647, 11.3931, -0.9412], [3.7628, 8.4978, -10.3322], [11.3029, 11.3955, -8.4629], [9.4386, 3.5381, -10.3524], [1.8844, 6.4244, -8.4604], [3.7649, 8.4996, -6.5759], [3.8154, 1.4507, -4.6653], [3.7541, 8.5064, -2.8202], [-3.7227, 11.3952, -0.9745], [11.3028, 8.4996, -10.3447], [3.765, 11.3954, -8.4577], [5.6535, 13.474, -6.5797], [5.6534, 6.4282, -4.7079], [5.6534, 13.4705, -2.8201], [-1.8846, 16.3729, -0.9325], [5.6535, 3.5293, -10.3411], [5.6534, 16.3618, -8.4735], [0.0062, 8.4979, -6.5885], [7.5424, 11.3931, -4.6989], [0.0036, 8.4644, -2.8201], [0.0044, 1.4483, -0.9412], [7.542, 8.4996, -6.5759], [-0.0461, 11.3953, -4.6653], [7.5529, 8.5064, -2.8202], [-0.0459, 11.395, -0.9745], [1.9005, 3.5381, -6.5684], [1.8979, 16.3691, -4.6979], [1.8704, 3.5399, -2.8202], [1.8978, 16.3692, -0.9423], [5.6533, 3.5415, -6.6044], [5.6534, 16.3411, -4.7057]]}}, {"defect": "Zr on Si's site", "stoichiometric": {"effective formation energy, eV": {"r²SCAN": 5.19, "PBEsol": 5.15, "RPBE": 4.89}, "log10 of its share of the sites at 400 °C": {"r²SCAN": -36.9, "PBEsol": -36.5, "RPBE": -34.6}}, "0.2 at.% more Si": {"effective formation energy, eV": {"r²SCAN": 8.48, "PBEsol": 8.11, "RPBE": 7.77}, "log10 of its share of the sites at 400 °C": {"r²SCAN": -56.8, "PBEsol": -54.0, "RPBE": -51.4}}, "0.2 at.% more Zr": {"effective formation energy, eV": {"r²SCAN": 0.65, "PBEsol": 0.27, "RPBE": 0.69}, "log10 of its share of the sites at 400 °C": {"r²SCAN": -8.7, "PBEsol": -5.9, "RPBE": -9.0}}, "r²SCAN relaxation volume": 14.4, "in r²SCAN": {"parts": [{"part": "Zr on Si's site", "neighbours": {"Si": "2 at 2.63", "Zr": "1 at 2.74, 4 at 2.84, 2 at 3.10"}, "Bader charge": 0.16, "Bader volume": 19.3}]}, "structure": {"elements, in order": "Si47Zr49", "positions": [[-1.8845, 9.1671, -0.9077], [5.6534, 10.6982, -10.3188], [5.6534, 9.1711, -8.4381], [7.5433, 15.6929, -10.3421], [7.5301, 14.135, -8.4662], [7.5321, 5.7323, -10.3304], [7.53, 4.1902, -8.4544], [1.909, 10.7078, -6.6118], [1.8695, 9.1786, -4.7093], [1.8206, 10.711, -2.8201], [1.8695, 9.1786, -0.9309], [9.4468, 10.7078, -10.3089], [9.4223, 9.1587, -8.4604], [3.7747, 15.6771, -6.5903], [3.7685, 14.1368, -4.6989], [3.784, 15.6778, -2.8201], [3.7685, 14.1368, -0.9413], [3.7747, 5.7323, -10.3304], [3.7768, 4.1902, -8.4544], [1.8599, 10.7078, -10.3088], [1.8844, 9.1587, -8.4603], [3.7636, 5.748, -6.5785], [3.7481, 4.2301, -4.7052], [3.7202, 5.787, -2.8201], [3.7481, 4.2301, -0.9349], [3.7636, 15.6929, -10.3421], [3.7768, 14.135, -8.4662], [5.6534, 10.7179, -6.5625], [5.6534, 9.1751, -4.6925], [5.6534, 10.7193, -2.8201], [5.6534, 9.1751, -0.9477], [13.1913, 10.7179, -10.3582], [5.6534, 19.1158, -8.4826], [7.5321, 15.6771, -6.5903], [0.0005, 4.192, -4.6989], [-0.015, 5.733, -2.8201], [0.0004, 4.192, -0.9413], [7.5432, 5.748, -6.5786], [0.0208, 14.1749, -4.7052], [0.0487, 15.7318, -2.8201], [0.0209, 14.175, -0.9349], [9.3978, 10.7078, -6.6119], [9.4373, 9.1786, -4.7094], [1.9484, 0.7662, -2.8201], [-5.6385, 9.1786, -0.9309], [-1.8845, 10.6982, -6.6018], [-1.8845, 9.1671, -4.7326], [-1.8844, 13.7037, -2.82], [-1.8845, 6.3978, -0.925], [5.6534, 13.4667, -10.349], [5.6534, 6.4139, -8.4474], [7.5391, 18.4406, -10.348], [7.5327, 11.3813, -8.4499], [7.5393, 8.487, -10.3145], [-0.0052, 11.3813, -8.4708], [1.8904, 13.4646, -6.5911], [1.8645, 6.4262, -4.7108], [1.8784, 13.4821, -2.8201], [1.8645, 6.4262, -0.9294], [9.4283, 13.4647, -10.3296], [9.4224, 6.4062, -8.4603], [3.7675, 18.4317, -6.6063], [3.7568, 11.3824, -4.6891], [-3.7447, 8.4852, -2.8201], [3.7568, 11.3823, -0.9511], [3.7675, 8.487, -10.3144], [11.3119, 11.3813, -8.4708], [9.4165, 3.5199, -10.3296], [1.8845, 6.4062, -8.4603], [3.7677, 8.4958, -6.5726], [3.6948, 1.4497, -4.8299], [3.7526, 8.5195, -2.8201], [-3.843, 11.3946, -0.8103], [11.3056, 8.4958, -10.3481], [3.774, 11.3813, -8.4499], [5.6534, 13.4617, -6.579], [5.6534, 6.43, -4.6904], [5.6534, 13.4601, -2.8201], [-1.8845, 16.3748, -0.9498], [5.6534, 3.5169, -10.3417], [5.6534, 16.3587, -8.4733], [0.0014, 8.487, -6.6063], [7.55, 11.3824, -4.6891], [-0.0243, 8.4853, -2.8201], [0.0121, 1.4375, -0.9511], [7.5391, 8.4958, -6.5727], [0.074, 11.3945, -4.8298], [7.5543, 8.5195, -2.8201], [0.0739, 11.3946, -0.8105], [1.8786, 3.5199, -6.591], [1.9044, 16.371, -4.7108], [1.8906, 3.5373, -2.8201], [1.9045, 16.371, -0.9294], [5.6534, 3.5219, -6.5717], [5.6534, 16.3426, -4.7152], [-1.8848, 10.9666, -2.8202]]}}, {"defect": "Si interstitial", "stoichiometric": {"effective formation energy, eV": {"r²SCAN": 4.68, "PBEsol": 4.43, "RPBE": 4.35}, "log10 of its share of the sites at 400 °C": {"r²SCAN": -32.6, "PBEsol": -30.8, "RPBE": -30.1}}, "0.2 at.% more Si": {"effective formation energy, eV": {"r²SCAN": 3.03, "PBEsol": 2.95, "RPBE": 2.91}, "log10 of its share of the sites at 400 °C": {"r²SCAN": -22.7, "PBEsol": -22.0, "RPBE": -21.7}}, "0.2 at.% more Zr": {"effective formation energy, eV": {"r²SCAN": 6.95, "PBEsol": 6.87, "RPBE": 6.45}, "log10 of its share of the sites at 400 °C": {"r²SCAN": -46.7, "PBEsol": -46.1, "RPBE": -43.0}}, "r²SCAN relaxation volume": 18.9, "in r²SCAN": {"parts": [{"part": "Si interstitial", "neighbours": {"Si": "2 at 2.41, 2 at 2.62", "Zr": "2 at 2.42, 2 at 2.46"}, "Bader charge": -0.95, "Bader volume": 15.6}]}, "structure": {"elements, in order": "Si49Zr48", "positions": [[-1.8814, 10.7104, -2.8132], [-1.8854, 9.1646, -0.9341], [5.6541, 10.7236, -10.3405], [5.6525, 9.1646, -8.4663], [7.5379, 15.7118, -10.3404], [7.5379, 14.1571, -8.4497], [7.5379, 5.7583, -10.3404], [7.5379, 4.1782, -8.4824], [1.9657, 10.6971, -6.5134], [1.8906, 9.1529, -4.6797], [1.8814, 10.7104, -2.8132], [1.8853, 9.1646, -0.9341], [9.4217, 10.7236, -10.3405], [9.4232, 9.1646, -8.4663], [3.7833, 15.6906, -6.5699], [3.7689, 14.1352, -4.7002], [3.7545, 15.6905, -2.8304], [3.6971, 14.1579, -0.9786], [3.7107, 5.781, -10.3404], [3.6971, 4.2131, -8.4218], [1.8622, 10.7386, -10.3405], [1.8875, 9.1926, -8.4383], [3.7546, 5.7458, -6.5699], [3.7689, 4.1904, -4.7002], [3.7833, 5.7457, -2.8305], [3.8407, 4.2131, -0.9786], [3.8271, 15.7258, -10.3403], [3.8407, 14.1579, -8.4217], [5.6565, 10.7104, -6.5872], [5.6473, 9.1528, -4.7208], [5.5722, 10.697, -2.8871], [5.6504, 9.1927, -0.9622], [13.2136, 10.7386, -10.3404], [5.6503, 19.1374, -8.4383], [7.5379, 15.6826, -6.5624], [0.0, 4.1938, -4.6803], [-0.0001, 5.7426, -2.8097], [0.0, 4.1782, -0.9179], [7.5379, 5.7426, -6.5906], [0.0, 14.1387, -4.7201], [0.0, 15.6827, -2.8379], [0.0, 14.1571, -0.9506], [9.4192, 10.7103, -6.5872], [9.4285, 9.1528, -4.7208], [1.9656, 0.7522, -2.8871], [-5.6504, 9.1927, -0.9622], [-1.9658, 10.697, -6.5134], [-1.8907, 9.1529, -4.6797], [0.0, 2.3293, 0.94], [-1.8661, 13.4622, -2.8419], [-1.8949, 6.3985, -0.9324], [5.6829, 13.4812, -10.3404], [5.643, 6.3985, -8.4679], [7.5379, 18.492, -10.3405], [7.5379, 11.3924, -8.4604], [7.5379, 8.4978, -10.3405], [0.0, 11.3379, -8.1073], [1.9015, 13.4721, -6.5753], [1.8828, 6.4081, -4.6881], [1.8661, 13.4622, -2.8419], [1.8948, 6.3985, -0.9325], [9.3929, 13.4812, -10.3404], [9.4327, 6.3986, -8.4679], [3.7646, 18.4329, -6.5781], [3.769, 11.3951, -4.7002], [-3.7647, 8.4881, -2.8223], [3.7527, 11.3916, -0.9476], [3.7549, 8.5115, -10.3405], [11.2906, 11.3916, -8.4529], [9.6539, 3.5931, -10.3404], [1.8641, 6.4396, -8.4454], [3.7732, 8.4881, -6.5781], [3.7689, 1.4503, -4.7002], [3.7646, 8.4881, -2.8224], [-3.7528, 11.3916, -0.9477], [11.3209, 8.5115, -10.3405], [3.7852, 11.3916, -8.4528], [5.6718, 13.4622, -6.5584], [5.655, 6.4081, -4.7122], [5.6363, 13.4721, -2.825], [-1.8642, 16.3844, -0.9549], [5.422, 3.5932, -10.3404], [5.6737, 16.3844, -8.4454], [0.0, 8.4934, -6.5567], [7.5379, 11.3764, -4.7153], [0.0, 8.4905, -2.8094], [0.0, 1.3931, -1.2932], [7.5379, 8.4905, -6.5911], [0.0, 11.3765, -4.6852], [7.5379, 8.4933, -2.8438], [0.0, 11.3924, -0.9402], [1.8661, 3.5174, -6.5584], [1.8829, 16.3529, -4.7122], [1.9016, 3.5273, -2.8251], [1.8641, 16.3845, -0.9549], [5.6363, 3.5273, -6.5753], [5.655, 16.3529, -4.6881]]}}, {"defect": "Zr on Si's site and Si interstitial, which the Zr interstitial can turn into", "stoichiometric": {"effective formation energy, eV": {"r²SCAN": 8.18, "PBEsol": 8.0, "RPBE": 7.63}, "log10 of its share of the sites at 400 °C": {"r²SCAN": -57.0, "PBEsol": -55.6, "RPBE": -52.9}}, "0.2 at.% more Si": {"effective formation energy, eV": {"r²SCAN": 9.83, "PBEsol": 9.48, "RPBE": 9.07}, "log10 of its share of the sites at 400 °C": {"r²SCAN": -66.9, "PBEsol": -64.3, "RPBE": -61.3}}, "0.2 at.% more Zr": {"effective formation energy, eV": {"r²SCAN": 5.91, "PBEsol": 5.56, "RPBE": 5.53}, "log10 of its share of the sites at 400 °C": {"r²SCAN": -42.9, "PBEsol": -40.2, "RPBE": -40.0}}, "r²SCAN relaxation volume": 33.7, "in r²SCAN": {"parts": [{"part": "Zr on Si's site", "neighbours": {"Si": "1 at 2.51, 2 at 2.62", "Zr": "2 at 2.79, 1 at 2.81, 1 at 3.01, 2 at 3.08, 1 at 3.17"}, "Bader charge": 0.59, "Bader volume": 16.7}, {"part": "Si interstitial", "neighbours": {"Zr": "1 at 2.44, 2 at 2.47, 2 at 2.50", "Si": "1 at 2.45, 2 at 2.56"}, "Bader charge": -1.16, "Bader volume": 16.5}], "the parts' distances from each other, from an antisite's lattice site": [2.51]}, "structure": {"elements, in order": "Si48Zr49", "positions": [[-1.8948, 9.1795, -0.891], [5.5929, 10.6844, -10.2663], [5.646, 9.1552, -8.4235], [7.5448, 15.6911, -10.3527], [7.5342, 14.1329, -8.489], [7.533, 5.7296, -10.3117], [7.5342, 4.1881, -8.4317], [1.9635, 10.7001, -6.6505], [1.8686, 9.1967, -4.7156], [1.8104, 10.7559, -2.8202], [1.8686, 9.1967, -0.9247], [9.5014, 10.6999, -10.2702], [9.424, 9.1417, -8.455], [3.7893, 15.6808, -6.603], [3.8528, 14.1498, -4.7428], [3.8491, 15.7045, -2.8202], [3.8527, 14.1498, -0.8976], [3.7892, 5.736, -10.3178], [3.7783, 4.1855, -8.4533], [1.8447, 10.6979, -10.2975], [1.886, 9.1418, -8.4657], [3.7503, 5.7582, -6.5908], [3.6763, 4.2575, -4.7441], [3.6574, 5.8389, -2.8202], [3.6764, 4.2575, -0.8963], [3.7504, 15.703, -10.3301], [3.7784, 14.1303, -8.4676], [5.6596, 10.7131, -6.5572], [5.6541, 9.1689, -4.6876], [5.6622, 10.7264, -2.8201], [5.6541, 9.1689, -0.9527], [13.1975, 10.7131, -10.3635], [5.646, 19.1001, -8.4972], [7.533, 15.6744, -6.6091], [0.0057, 4.2036, -4.7113], [-0.0134, 5.7492, -2.8202], [0.0057, 4.2035, -0.929], [7.5448, 5.7464, -6.5681], [0.0333, 14.1508, -4.679], [0.0316, 15.7596, -2.8203], [0.0333, 14.1508, -0.9613], [9.3827, 10.6978, -6.6232], [9.4313, 9.1707, -4.7138], [1.9734, 0.767, -2.8201], [-5.6446, 9.1706, -0.9265], [-1.945, 10.6845, -6.6543], [-1.8948, 9.1797, -4.7493], [-0.0123, 12.3905, -2.8199], [-2.1027, 13.7576, -2.8202], [-1.8635, 6.411, -0.9102], [5.6417, 13.4742, -10.3512], [5.6573, 6.4076, -8.4362], [7.5346, 18.4314, -10.35], [7.5269, 11.3725, -8.4426], [7.5379, 8.4885, -10.3023], [-0.0111, 11.3725, -8.478], [1.9146, 13.4772, -6.5933], [1.8405, 6.4494, -4.7254], [2.1322, 13.5493, -2.8203], [1.8405, 6.4494, -0.9149], [9.4524, 13.4772, -10.3275], [9.4212, 6.4, -8.4491], [3.7572, 18.4223, -6.6146], [3.7782, 11.389, -4.6962], [-3.7603, 8.4632, -2.8202], [3.7782, 11.389, -0.944], [3.7571, 8.4775, -10.3061], [11.3168, 11.3868, -8.4749], [9.4001, 3.5143, -10.3068], [1.8833, 6.4001, -8.4717], [3.7668, 8.4952, -6.572], [3.655, 1.4676, -4.8789], [3.7444, 8.5395, -2.8202], [-3.8829, 11.4122, -0.7613], [11.3048, 8.4952, -10.3488], [3.7789, 11.3868, -8.4458], [5.6751, 13.4563, -6.6053], [5.6481, 6.412, -4.6844], [5.6937, 13.4654, -2.8202], [-1.8897, 16.3566, -0.956], [5.675, 3.5115, -10.3155], [5.6574, 16.3524, -8.4846], [0.0, 8.4886, -6.6184], [7.5539, 11.3843, -4.6888], [-0.0273, 8.5055, -2.8202], [0.016, 1.4394, -0.9515], [7.5346, 8.4866, -6.5708], [0.0382, 11.3287, -5.0445], [7.5587, 8.5245, -2.8202], [0.0381, 11.3286, -0.5955], [1.8622, 3.5143, -6.614], [1.9151, 16.3429, -4.6996], [1.8683, 3.5481, -2.8202], [1.915, 16.3428, -0.9408], [5.6415, 3.5295, -6.5696], [5.6745, 16.3559, -4.73], [-2.06, 10.9445, -2.8201]]}}, {"defect": "Zr interstitial", "stoichiometric": {"effective formation energy, eV": {"r²SCAN": 9.19, "PBEsol": 8.92, "RPBE": 8.72}, "log10 of its share of the sites at 400 °C": {"r²SCAN": -63.7, "PBEsol": -61.7, "RPBE": -60.2}}, "0.2 at.% more Si": {"effective formation energy, eV": {"r²SCAN": 10.83, "PBEsol": 10.41, "RPBE": 10.16}, "log10 of its share of the sites at 400 °C": {"r²SCAN": -73.7, "PBEsol": -70.5, "RPBE": -68.6}}, "0.2 at.% more Zr": {"effective formation energy, eV": {"r²SCAN": 6.92, "PBEsol": 6.48, "RPBE": 6.62}, "log10 of its share of the sites at 400 °C": {"r²SCAN": -49.6, "PBEsol": -46.4, "RPBE": -47.4}}, "r²SCAN relaxation volume": 32.0, "in r²SCAN": {"parts": [{"part": "Zr interstitial", "neighbours": {"Zr": "1 at 2.25, 1 at 2.52, 1 at 2.76, 1 at 2.96", "Si": "1 at 2.41, 1 at 2.63, 1 at 2.68"}, "Bader charge": 0.37, "Bader volume": 15.6}], "other atoms far off any site, with that distance": [["Zr", 0.75]]}}], "run_times": ["r²SCAN relaxation of the crystal, and its stresses in each functional, in our DFT code (4 atoms): 122 s on 16 vCPUs (AMD EPYC).", "r²SCAN relaxation in our DFT code (96 atoms): 13 s on 16 vCPUs (AMD EPYC).", "r²SCAN single point, with a search for lower electronic states, in our DFT code (96 atoms): 146 s on 16 vCPUs (AMD EPYC).", "PBEsol single point, with a search for lower electronic states, in our DFT code (96 atoms): 56 s on 16 vCPUs (AMD EPYC).", "RPBE single point, with a search for lower electronic states, in our DFT code (96 atoms): 65 s on 16 vCPUs (AMD EPYC).", "r²SCAN vibrations in our DFT code, 8 runs (95 to 97 atoms): 12 to 222 s each on one H200.", "search for forms on a learned potential, 6 runs (95 to 97 atoms): 29 to 202 s each on 16 vCPUs (AMD EPYC, Intel Xeon).", "r²SCAN single points on proposed structures in our DFT code, 6 runs (95 to 97 atoms): 21 to 105 s each on 16 vCPUs (AMD EPYC).", "r²SCAN relaxation in our DFT code, 9 runs (95 to 97 atoms): 8 to 17 s each on one H200.", "r²SCAN single point, with a search for lower electronic states, in our DFT code, 7 runs (95 to 97 atoms): 15 to 30 s each on one H200.", "PBEsol single point, with a search for lower electronic states, in our DFT code, 7 runs (95 to 97 atoms): 10 to 24 s each on one H200.", "RPBE single point, with a search for lower electronic states, in our DFT code, 7 runs (95 to 97 atoms): 12 to 20 s each on one H200."]}